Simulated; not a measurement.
{"material": "R-3m PdCoO₂(01-15) on I4/mmm Ba₄As₂O(001)", "family": "metals on semiconductors and insulators", "design": {"substrate": "Ba4As2O", "film": "PdCoO2", "fit": 1}, "method": "One abrupt interface between two stoichiometric slabs in vacuum, at 0 K, with the film strained to the substrate. Indices are on the axes of each space group's standard setting. Each crystal was relaxed beforehand in r²SCAN+rVV10 in VASP. The learned potential PET-MAD ranked its faces and endings, and with D3 chose the arrangement, and but for magnetic metals and some other magnets set the film's thinning and inner displacements and each slab's far face, which DFT holds as they are. r²SCAN+rVV10 in our DFT code (PAW, 480 eV, dipole correction) relaxed up to 6 Å on each side of the interface, and the same atoms of each slab alone, for up to three pairs of endings. The values are those of the pair with the highest work of separation less the cost of its two cuts, which is the potential's less what the bare slabs gain in DFT. Band edges are those of the unstrained bulk crystals in HSE06, plus any spin–orbit shift from r²SCAN in VASP, lined up by the atoms' potentials in each slab's middle, and followed to the interface along any field there.", "check_against_measurements": {"summary": "The barriers were compared with published measurements on 249 pairs, whatever face was measured and with a pair's two barriers related by its measured gap, and were 0.45 eV off for electrons and 0.53 for holes (root mean square), with the largest misses on wide gaps. Their differences between two substrates under one metal beat predicting none, though for electrons only narrowly without the gaps of over 5 eV, but those between two metals on one substrate didn't: they were 0.44 eV off against 0.38, though 70% of those measured at 0.2 eV or more had the right sign. The works were compared with those of 62 pairs, mostly from liquid drops on ceramics or glass and then raised by 28% (the median by which the solid metals' calculated surface energies exceed their liquids' measured surface tensions), and were 0.76 J/m² too high on average, most of all on nitrides, SiC and diamond, and their differences were worse than predicting none (1.04 against 0.54 J/m²). The dipole is unchecked. Where two metals' barriers were calculated to differ by 0.65 eV or more, the measured difference was typically a third of that, so a ranking of metals is the calculation's, and may not hold in real contacts. The 25 electron barriers that were calculated at 0.6 eV or less, with 1.5 eV or more for holes, were 0.5 eV too low on average. About a fifth of the library was added after this comparison: most of its magnets, ordered alloys and semimetals, every crystal of over 24 atoms, and those with Pr, Nd or a noble gas. Eleven electron barriers with those metals, seven of them Cr's, were then 0.77 eV off, or 0.43 without Cr on BN, which was 2.2 eV too low. Three more were stopped unfinished.", "properties": {"electron barrier": {"bar": "missed, with an error in a change of substrate of 0.63 eV, against a bar of 0.40 and 1.31 for predicting no change", "least_change_taken_as_resolved": "0.65 eV"}, "hole barrier": {"bar": "missed, with an error in a change of substrate of 0.80 eV, against a bar of 0.40 and 1.71 for predicting no change", "least_change_taken_as_resolved": "0.8 eV"}}, "failed": {"a barrier's change between two metals on one substrate": "an error of 0.44 eV, against a bar of 0.40 and 0.38 for predicting no change", "work of separation": "an error in a change of 1.04 J/m², against a bar of 0.45 and 0.54 for predicting no change"}}, "warnings": ["Nothing tests whether the two crystals would react, or whether this interface could be grown. Other faces, endings or oxygen contents can give very different values."], "caution": "Some of these results are doubtful; see the notes after them.", "substrate": {"formula": "Ba4As2O", "space_group": "I4/mmm", "lattice_lengths_A": [5.136, 5.136, 17.242], "face": "(001)", "cells_in_the_ending": 1, "outer_planes_before_relaxing": "Ba, As at 0.7 Å", "hse06_gap_eV": 1.13, "r2scan_rvv10_gap_without_spin_orbit_coupling_eV": 0.94, "spin_orbit_coupling_included": true, "bare_ionisation_energy_eV": 3.31, "bare_electron_affinity_eV": 2.17}, "film": {"formula": "PdCoO2", "space_group": "R-3m", "lattice_lengths_A": [2.817, 2.817, 17.74], "face": "(01-15)", "cells_in_the_ending": 1, "outer_planes_before_relaxing": "Pd, CoO₂ at 1.0 Å, Pd at 2.0 Å, CoO₂ at 3.0 Å", "note": "The lattice lengths are the unstrained crystal's, and the bare levels the strained film's.", "bare_work_function_eV": 4.4}, "fit": "5 cells of PdCoO₂(01-15) on 4 of Ba₄As₂O(001), with [5-501] along [010], in 105.5 Å² and 204 atoms; the film is strained by +3.1% and +1.2% in the plane and −1.9% along its normal", "values": {"electron_barrier_eV": 1.07, "hole_barrier_eV": 0.07, "work_of_separation_J_per_m2": 2.25, "shortest_distance_across_A": 2.34, "interface_dipole_eV": 1.16}, "standard_errors": {"electron_barrier_eV": 0.2, "hole_barrier_eV": 0.2, "interface_dipole_eV": 0.2}, "definitions": {"electron_barrier_eV": "The substrate's conduction edge less the Fermi level.", "hole_barrier_eV": "The Fermi level less the substrate's valence edge.", "work_of_separation_J_per_m2": "The energy to part the interface into two relaxed slabs, with the film still strained.", "shortest_distance_across_A": "The shortest distance between an atom of the substrate and one of the film.", "interface_dipole_eV": "How far joining raises the film's levels against the substrate's, from where a common vacuum level puts them.", "standard_errors": "Rough allowances for tied endings, a field in a slab, charge in r²SCAN's bands or a semimetal's gap on the k-mesh. They aren't statistical, and leave out the method's own error."}, "search": ["the learned potential PET-MAD, with D3's dispersion, relaxed 32 placings of 2 pairs of endings, and has a work of separation of 2.15 J/m² for this one", "Ba₄As₂O ends, before relaxing and in one cell of its face, in Ba, As at 0.7 Å", "PdCoO₂ ends, before relaxing and in one cell of its face, in Pd, CoO₂ at 1.0 Å, Pd at 2.0 Å, CoO₂ at 3.0 Å"], "other_endings": ["in the same DFT with PdCoO₂ ending in CoO₂, Pd at 1.1 Å, CoO₂ at 2.1 Å, which ranks 0.98 J/m² behind: electron barrier 1.33 eV, hole barrier −0.20 eV, dipole +2.27 eV and work of separation 1.27 J/m² (its joined cell's furthest atom, of Ba, moved 2.88 Å; less sure, for charge in r²SCAN's own bands, a negative barrier and a rearranged joined cell)"], "bonding": "shortest distance across 2.34 Å (Pd–As, the film's atom first); contacts within 1.17 times their covalent radii and 0.7 Å of both atoms' shortest: Pd–As 7.6 per nm² at 2.34–2.55 Å, O–Ba 6.6 per nm² at 2.38–3.13 Å, Pd–Ba 1.9 per nm² at 2.89–3.02 Å, Co–Ba 0.9 per nm² at 2.92 Å", "structure": {"cell_A": [[10.272, 0.0, 0.0], [0.0, 10.272, 0.0], [0.0, 0.0, 50.4]], "symbols": "Ba As Ba Ba O As Ba Ba As Ba Ba O As Ba Ba As Ba Ba O As Ba Ba As Ba Ba O As Ba Ba As Ba Ba O As Ba Ba As Ba Ba O As Ba Ba As Ba Ba O As Ba Ba As Ba Ba O As Ba Ba As Ba Ba O As Ba Ba As Ba Ba O As Ba Ba As Ba Ba O As Ba Ba As Ba Ba O As Ba O Co O Pd O Co O Pd O Co O Pd O Co O Pd O Co O Pd O Co O Pd O Co O Pd O Co O Pd O Co O Pd O Co O Pd O Co O Pd O Co O Pd O Co O Pd O Co O Pd O Co O Pd O Co O Pd O Co O Pd O Co O Pd O Co O Pd O Co O Pd O Co O Pd O Co O Pd O Co O Pd O Co O Pd O Co O Pd O Co O Pd O Co O Pd O Co O Pd O Co O Pd O Co O Pd", "substrate_atoms": 84, "positions_from_the_learned_potential_A": [[0.0, 0.01, 7.2], [2.56, 2.57, 7.94], [2.57, 0.0, 10.18], [10.27, 2.57, 10.18], [0.0, 0.0, 9.77], [2.57, 2.57, 12.67], [0.0, 0.0, 13.35], [2.57, 2.57, 15.93], [0.0, 0.0, 16.61], [0.0, 2.57, 18.95], [2.57, 0.0, 18.95], [2.57, 2.57, 18.95], [0.0, 0.0, 21.29], [2.57, 2.57, 21.97], [0.0, 0.0, 24.55], [2.57, 2.57, 25.23], [2.54, 10.0, 27.74], [0.1, 2.54, 27.39], [0.05, 10.24, 27.07], [2.41, 2.42, 29.65], [0.69, 0.12, 31.97], [0.0, 5.15, 7.2], [2.56, 7.7, 7.94], [2.57, 5.14, 10.18], [10.27, 7.71, 10.18], [0.0, 5.14, 9.77], [2.57, 7.7, 12.67], [0.0, 5.14, 13.35], [2.57, 7.7, 15.93], [0.0, 5.14, 16.61], [0.0, 7.7, 18.95], [2.57, 5.14, 18.95], [2.57, 7.7, 18.95], [0.0, 5.14, 21.29], [2.57, 7.7, 21.97], [0.0, 5.14, 24.55], [2.57, 7.7, 25.23], [2.59, 5.22, 27.86], [10.12, 7.72, 27.37], [0.01, 5.18, 27.24], [3.12, 7.54, 30.41], [10.22, 5.95, 30.94], [5.14, 0.01, 7.2], [7.7, 2.57, 7.94], [7.7, 0.0, 10.18], [5.13, 2.57, 10.18], [5.14, 0.0, 9.77], [7.7, 2.57, 12.67], [5.14, 0.0, 13.35], [7.7, 2.57, 15.93], [5.14, 0.0, 16.61], [5.14, 2.57, 18.95], [7.7, 0.0, 18.95], [7.7, 2.57, 18.95], [5.14, 0.0, 21.29], [7.7, 2.57, 21.97], [5.14, 0.0, 24.55], [7.7, 2.57, 25.23], [7.7, 0.09, 27.61], [4.92, 2.57, 27.38], [5.11, 0.03, 27.19], [8.11, 2.25, 30.34], [4.96, 1.0, 30.89], [5.14, 5.15, 7.2], [7.7, 7.7, 7.94], [7.7, 5.14, 10.18], [5.13, 7.71, 10.18], [5.14, 5.14, 9.77], [7.7, 7.7, 12.67], [5.14, 5.14, 13.35], [7.7, 7.7, 15.93], [5.14, 5.14, 16.61], [5.14, 7.7, 18.95], [7.7, 5.14, 18.95], [7.7, 7.7, 18.95], [5.14, 5.14, 21.29], [7.7, 7.7, 21.97], [5.14, 5.14, 24.55], [7.7, 7.7, 25.23], [7.7, 4.91, 27.76], [5.23, 7.68, 27.54], [5.19, 5.12, 27.16], [7.81, 7.71, 29.76], [5.65, 5.1, 31.85], [0.56, 2.82, 43.2], [8.99, 2.6, 43.01], [3.0, 8.6, 43.01], [1.69, 1.69, 42.08], [8.78, 2.81, 41.21], [2.78, 8.82, 41.17], [2.93, 0.45, 41.07], [9.98, 1.62, 40.14], [2.64, 8.95, 39.27], [2.8, 0.57, 39.18], [0.9, 0.42, 39.08], [10.0, 3.65, 38.19], [2.67, 0.71, 37.31], [0.76, 0.56, 37.21], [0.91, 2.46, 37.11], [3.9, 9.79, 36.27], [0.63, 0.69, 35.33], [0.77, 2.58, 35.22], [9.14, 2.46, 35.09], [1.93, 9.7, 34.43], [0.61, 2.7, 33.33], [8.97, 2.63, 33.17], [9.21, 4.52, 33.03], [0.14, 2.86, 30.59], [2.61, 4.87, 43.2], [0.78, 4.66, 43.01], [5.05, 0.38, 43.01], [3.74, 3.75, 42.08], [0.56, 4.87, 41.21], [4.83, 0.6, 41.17], [4.98, 2.5, 41.07], [1.76, 3.68, 40.14], [4.7, 0.73, 39.27], [4.86, 2.62, 39.18], [2.95, 2.48, 39.08], [1.78, 5.71, 38.19], [4.72, 2.76, 37.31], [2.82, 2.61, 37.2], [2.97, 4.51, 37.1], [5.93, 1.55, 36.26], [2.69, 2.74, 35.31], [2.85, 4.64, 35.21], [0.95, 4.48, 35.17], [3.89, 1.53, 34.26], [2.73, 4.8, 33.33], [0.81, 4.59, 33.33], [0.96, 6.5, 33.13], [2.74, 3.48, 31.73], [4.67, 6.93, 43.2], [2.83, 6.71, 43.01], [7.1, 2.44, 43.01], [5.8, 5.8, 42.08], [2.62, 6.92, 41.21], [6.88, 2.65, 41.17], [7.03, 4.56, 41.07], [3.81, 5.73, 40.14], [6.75, 2.79, 39.27], [6.91, 4.68, 39.18], [5.01, 4.53, 39.08], [3.83, 7.76, 38.19], [6.78, 4.82, 37.3], [4.87, 4.66, 37.2], [5.03, 6.56, 37.1], [7.99, 3.64, 36.21], [4.75, 4.78, 35.32], [4.89, 6.69, 35.22], [2.99, 6.54, 35.11], [5.97, 3.5, 34.33], [4.74, 6.86, 33.35], [2.84, 6.76, 33.2], [3.02, 8.63, 33.19], [5.47, 8.16, 30.73], [6.72, 8.98, 43.2], [4.88, 8.77, 43.01], [9.16, 4.49, 43.01], [7.85, 7.86, 42.08], [4.67, 8.98, 41.21], [8.94, 4.71, 41.17], [9.09, 6.61, 41.07], [5.87, 7.78, 40.14], [8.8, 4.84, 39.27], [8.97, 6.73, 39.18], [7.06, 6.58, 39.08], [5.89, 9.82, 38.19], [8.84, 6.87, 37.3], [6.93, 6.71, 37.2], [7.09, 8.62, 37.13], [10.03, 5.67, 36.24], [6.81, 6.85, 35.3], [6.95, 8.76, 35.26], [5.05, 8.59, 35.17], [8.05, 5.68, 34.18], [6.79, 8.92, 33.44], [4.88, 8.74, 33.29], [5.08, 0.34, 33.19], [7.86, 7.76, 32.17], [8.78, 0.76, 43.2], [6.94, 0.55, 43.01], [0.94, 6.55, 43.01], [9.9, 9.91, 42.08], [6.73, 0.76, 41.21], [0.72, 6.76, 41.17], [0.87, 8.67, 41.07], [7.92, 9.84, 40.14], [0.59, 6.9, 39.27], [0.75, 8.79, 39.18], [9.12, 8.64, 39.08], [7.94, 1.6, 38.19], [0.62, 8.92, 37.3], [8.99, 8.77, 37.2], [9.14, 0.41, 37.1], [1.8, 7.69, 36.24], [8.86, 8.91, 35.31], [9.0, 0.55, 35.21], [7.11, 0.39, 35.17], [10.04, 7.69, 34.21], [8.87, 0.71, 33.33], [6.99, 0.54, 33.28], [7.04, 2.4, 33.08], [7.77, 10.11, 30.79]], "relaxed_positions_A": [[0.0, 0.01, 7.2], [2.56, 2.57, 7.94], [2.57, 0.0, 10.18], [10.27, 2.57, 10.18], [0.0, 0.0, 9.77], [2.57, 2.57, 12.67], [0.0, 0.0, 13.35], [2.57, 2.57, 15.93], [0.0, 0.0, 16.61], [0.0, 2.57, 18.95], [2.57, 0.0, 18.95], [2.57, 2.57, 18.95], [0.0, 0.0, 21.29], [2.57, 2.57, 21.97], [0.0, 0.0, 24.55], [2.57, 2.57, 25.23], [2.52, 10.05, 27.68], [0.06, 2.54, 27.33], [0.02, 10.25, 27.07], [2.26, 2.39, 29.66], [0.64, 0.14, 31.97], [0.0, 5.15, 7.2], [2.56, 7.7, 7.94], [2.57, 5.14, 10.18], [10.27, 7.71, 10.18], [0.0, 5.14, 9.77], [2.57, 7.7, 12.67], [0.0, 5.14, 13.35], [2.57, 7.7, 15.93], [0.0, 5.14, 16.61], [0.0, 7.7, 18.95], [2.57, 5.14, 18.95], [2.57, 7.7, 18.95], [0.0, 5.14, 21.29], [2.57, 7.7, 21.97], [0.0, 5.14, 24.55], [2.57, 7.7, 25.23], [2.59, 5.18, 27.84], [10.15, 7.71, 27.34], [0.0, 5.18, 27.26], [3.11, 7.53, 30.45], [10.35, 5.99, 30.91], [5.14, 0.01, 7.2], [7.7, 2.57, 7.94], [7.7, 0.0, 10.18], [5.13, 2.57, 10.18], [5.14, 0.0, 9.77], [7.7, 2.57, 12.67], [5.14, 0.0, 13.35], [7.7, 2.57, 15.93], [5.14, 0.0, 16.61], [5.14, 2.57, 18.95], [7.7, 0.0, 18.95], [7.7, 2.57, 18.95], [5.14, 0.0, 21.29], [7.7, 2.57, 21.97], [5.14, 0.0, 24.55], [7.7, 2.57, 25.23], [7.7, 0.05, 27.56], [4.95, 2.56, 27.39], [5.1, 0.03, 27.2], [7.99, 2.18, 30.44], [4.8, 0.84, 30.88], [5.14, 5.15, 7.2], [7.7, 7.7, 7.94], [7.7, 5.14, 10.18], [5.13, 7.71, 10.18], [5.14, 5.14, 9.77], [7.7, 7.7, 12.67], [5.14, 5.14, 13.35], [7.7, 7.7, 15.93], [5.14, 5.14, 16.61], [5.14, 7.7, 18.95], [7.7, 5.14, 18.95], [7.7, 7.7, 18.95], [5.14, 5.14, 21.29], [7.7, 7.7, 21.97], [5.14, 5.14, 24.55], [7.7, 7.7, 25.23], [7.71, 4.94, 27.75], [5.2, 7.67, 27.51], [5.18, 5.11, 27.18], [7.83, 7.69, 29.78], [5.5, 5.11, 31.84], [0.57, 2.84, 43.21], [9.0, 2.63, 43.02], [3.01, 8.62, 43.02], [1.7, 1.72, 42.09], [8.79, 2.84, 41.22], [2.79, 8.84, 41.18], [2.94, 0.47, 41.08], [9.99, 1.64, 40.15], [2.65, 8.97, 39.28], [2.81, 0.59, 39.19], [0.91, 0.44, 39.09], [10.01, 3.67, 38.2], [2.69, 0.73, 37.32], [0.77, 0.58, 37.22], [0.93, 2.48, 37.12], [3.91, 9.81, 36.28], [0.65, 0.7, 35.35], [0.79, 2.6, 35.23], [9.17, 2.48, 35.12], [1.96, 9.71, 34.45], [0.66, 2.69, 33.36], [9.01, 2.64, 33.22], [9.26, 4.52, 33.06], [-0.01, 2.85, 30.59], [2.62, 4.89, 43.21], [0.78, 4.68, 43.02], [5.06, 0.41, 43.02], [3.75, 3.77, 42.09], [0.57, 4.89, 41.22], [4.84, 0.62, 41.18], [4.99, 2.53, 41.08], [1.77, 3.7, 40.15], [4.71, 0.76, 39.28], [4.87, 2.65, 39.19], [2.96, 2.5, 39.09], [1.79, 5.73, 38.2], [4.74, 2.78, 37.31], [2.83, 2.63, 37.21], [2.99, 4.54, 37.12], [5.94, 1.58, 36.26], [2.71, 2.75, 35.33], [2.87, 4.66, 35.23], [0.96, 4.5, 35.18], [3.93, 1.55, 34.29], [2.78, 4.81, 33.33], [0.85, 4.6, 33.35], [0.98, 6.51, 33.14], [2.62, 3.53, 31.67], [4.68, 6.95, 43.21], [2.84, 6.74, 43.02], [7.11, 2.46, 43.02], [5.81, 5.82, 42.09], [2.63, 6.95, 41.22], [6.89, 2.68, 41.18], [7.04, 4.58, 41.08], [3.82, 5.75, 40.15], [6.76, 2.81, 39.28], [6.92, 4.7, 39.19], [5.02, 4.55, 39.09], [3.84, 7.78, 38.2], [6.8, 4.83, 37.31], [4.89, 4.68, 37.21], [5.04, 6.59, 37.12], [8.0, 3.66, 36.22], [4.77, 4.81, 35.34], [4.9, 6.72, 35.24], [3.0, 6.56, 35.13], [6.01, 3.53, 34.36], [4.76, 6.87, 33.37], [2.86, 6.77, 33.22], [3.05, 8.64, 33.21], [5.5, 8.11, 30.71], [6.73, 9.0, 43.21], [4.89, 8.79, 43.02], [9.17, 4.51, 43.02], [7.86, 7.88, 42.09], [4.68, 9.0, 41.22], [8.95, 4.73, 41.18], [9.1, 6.64, 41.08], [5.88, 7.81, 40.15], [8.81, 4.86, 39.28], [8.98, 6.76, 39.19], [7.07, 6.61, 39.09], [5.9, 9.84, 38.2], [8.85, 6.88, 37.31], [6.95, 6.73, 37.21], [7.1, 8.63, 37.14], [10.04, 5.68, 36.25], [6.83, 6.86, 35.32], [6.96, 8.78, 35.27], [5.07, 8.62, 35.19], [8.07, 5.68, 34.2], [6.83, 8.92, 33.46], [4.92, 8.74, 33.3], [5.12, 0.36, 33.19], [7.86, 7.71, 32.18], [8.79, 0.79, 43.21], [6.95, 0.57, 43.02], [0.95, 6.57, 43.02], [9.91, 9.93, 42.09], [6.74, 0.78, 41.22], [0.73, 6.79, 41.18], [0.88, 8.69, 41.08], [7.93, 9.86, 40.15], [0.6, 6.92, 39.28], [0.76, 8.81, 39.19], [9.13, 8.66, 39.09], [7.95, 1.62, 38.2], [0.63, 8.93, 37.31], [9.0, 8.79, 37.21], [9.15, 0.42, 37.12], [1.8, 7.71, 36.24], [8.87, 8.92, 35.33], [9.02, 0.57, 35.23], [7.12, 0.41, 35.17], [10.06, 7.69, 34.24], [8.89, 0.72, 33.36], [7.02, 0.56, 33.28], [7.1, 2.43, 33.13], [7.73, 10.05, 30.75]], "largest_force_eV_per_A": 0.049}, "notes_on_the_results": {"known_limit": "The crystals have begun to react or mix, which the values include, where atoms have lost at least half of their shortest bonds to their own crystal and are bonded to the other: 2 Ba of Ba₄As₂O (from O to O) and 3 Pd of PdCoO₂ (from O to As). Against measurements of liquid metals on crystals with a gap, this method's works of separation did worse than predicting no change. They are those of ideal, clean faces, and can be many times the measured ones, above all on diamond, SiC and nitrides. Our DFT code often warns that a k-mesh, which is shifted off Γ, lacks the crystal's symmetry. For 107 bulk crystals with that warning, the HSE06 gaps were within 0.1 eV of VASP's. Its effect on the slabs is untested.", "warnings": ["The Fermi level has reached r²SCAN's own valence band, whose carriers hold it back, so the barriers are less sure. The edges are read just behind the relaxed atoms.", "The joined cell has rearranged, moving an atom of Ba in Ba₄As₂O by 1.5 Å and an atom of Pd in PdCoO₂ by 3.0 Å, and another search could end elsewhere."]}, "run_times": ["structure search with the learned potential PET-MAD and D3 (204 atoms): 615 s on 16 vCPUs (AMD EPYC).", "r²SCAN+rVV10 potentials and edges of a bulk crystal in our DFT code (7 atoms): 6 s on 16 vCPUs (AMD EPYC).", "HSE06 band edges of a bulk crystal in our DFT code (7 atoms): 10 s on 16 vCPUs (AMD EPYC).", "r²SCAN+rVV10 relaxation of a slab in our DFT code, 5 runs (84 to 204 atoms): 78 to 1,060 s each on 16 vCPUs (AMD EPYC, Intel Xeon).", "r²SCAN+rVV10 single point of a slab in our DFT code, 2 runs (204 atoms): 566 to 599 s each on 60 vCPUs (AMD EPYC).", "r²SCAN+rVV10 single point of a slab in our DFT code, 3 runs (84 to 120 atoms): 231 to 287 s each on 16 vCPUs (AMD EPYC, Intel Xeon)."]}